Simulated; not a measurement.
{"film": "amorphous In₂O₃", "defect": "an added N₂ molecule", "series": "N₂ molecules in amorphous In₂O₃, from site to site", "method": "Plane-wave PAW DFT in our DFT code, at the one k-point (¼, ¼, ¼) and at the film's own fixed lattice. r²SCAN found the structures, with the middle of a smooth cutoff at 330 eV in the searches and then at 540 eV. HSE06, DD-PBE0 and HISS are single points at those structures, at 510 eV. DD-PBE0 has 1/ε∞ = 0.243 of exact exchange, by the film's calculated ε∞, and HISS is a double range-separated hybrid. An even number of electrons was relaxed without spin, and then tested for a lower magnetic state in r²SCAN, but not in the hybrids. \"HSE06, relaxed\" is no single point, but has each structure converged again in HSE06. At each charge DFT relaxed starting structures about the site. Where a first round of those gave a form of the wanted sort, with an even number of electrons, a learned potential proposed more. The lowest form of that sort was taken, which needn't be the lowest in the cell. Where hops were searched, it then settled, step by step, into any lower minimum that it reaches with its charge kept, either over less than 0.2 eV or, if that minimum is no hop away, by a way no higher than its lowest hop. The film wasn't annealed about it. Only whole, neutral N₂ was searched. The first starts lay within about 3.5 Å of the chosen O, and were followed wherever they relaxed to. No dispersion correction was added, which would lower a molecule's energy in the film. Its turning and rattling are treated as harmonic vibrations, which is crude in a wide void. A hop moves the defect by over 1.5 Å, or changes which anions are bonded to each other. It keeps its charge all the way, and in r²SCAN has a barrier back of at least 0.15 eV. Ways on which the charge leaves for a band weren't aimed at, and don't count. A hop may only cross the void that it's in, and leaving that can take several times as much, so the lowest doesn't show how mobile it is. It starts beside its cell's widest void, so the barriers to leaving that are probably higher than those between narrower places. A hop's barrier is r²SCAN's highest saddle over the start, with no zero-point energy or correction for images. Where it has several, those within 0.1 eV of that one were tested too, and some lower ones, as where its prefactor is large. Its rate adds the waiting time over any of them that lengthens the wait by a quarter or more in some method. An untested one may still be the slowest. A rate is along that one way, and counts no time in any minimum but the start. A hop's end may fall further. A single hop may be undone, so these aren't the activation energies of diffusion. Climbing-image nudged elastic bands (NEBs) ran towards the likeliest neighbouring minima. A saddle was sought at each hump, and any that converged was relaxed down both sides, until saddles, or NEBs with no hump, joined the two ends, or a few rounds had run. The lowest hops found are given, with each sort of end in turn. Rates are from harmonic transition-state theory with quantum modes and no thermal expansion, times Skodje and Truhlar's tunnelling factor for a parabolic barrier. A prefactor is one saddle's rate divided by exp(−barrier/kT), so it includes the zero-point energy, which the barrier leaves out. Every method's rate has r²SCAN's prefactor, in which any other mode within 15 cm⁻¹ of zero counts as 15. The modes are the whole cell's, at the lower cutoff. Structures and charges are r²SCAN's. A way that was still unjoined after a few rounds of NEBs was dropped, unless those put it under every joined hop, in which case more were run. In, Ga and Zn count as bonded to O, F or N within 2.65, 2.35 and 2.5 Å, and to Cl within 0.35 more. Two anions are bonded within 2.1 Å, or 2.3 with Cl. A metal's count of O leaves out an added O₂. Its bond to O is broken or made if it passes that length by 0.15 Å on both sides.", "film's_making": "The film is modelled by 7 cubic, periodic and stoichiometric cells of 180 atoms, with no surface and no hydrogen of their own. A learned potential cooled each from a melt, at 30 K/ps from 1,900 to 700 K, at no pressure. Most compositions were cooled more slowly, but those like this one then tend to crystallise. 5 more of this film's cells were dropped for beginning to crystallise. r²SCAN relaxed the cells to zero pressure, though a cube keeps a shear stress of about 1 GPa, and aged them: it put a vacancy (neutral, and +2) or a proton at each O, or a hydride beside each metal atom, relaxed, undid that and relaxed again, and kept any form that was over 0.04 eV lower with no O–O or metal–metal bond. A wider search can still find lower ones. A sputtered or ALD film isn't made so, and its structure may differ.", "known_errors": "At 14 sites of seven such defects in two compositions, r²SCAN's search was repeated with about twice the starts and paths. Two, of F and Cl in an O's place, found lower starts and hadn't ended. Of the others' 14 lowest barriers, eight stayed within 0.05 eV, and six fell, by 3 to 23%, so a lower hop is often missed. Converged again in cells four times as large, in r²SCAN at the lower cutoff, 13 barriers moved by 0.06 eV (root mean square; 4% of their mean), and one of them by about 20%. Another, which moves 26 atoms, didn't converge there. At the same structures, 94 r²SCAN barriers, none of them O₂'s, differed in VASP by 0.05 eV (root mean square; 4% of their mean), and the oxide ion's by 9%. Against the RPA at the same structures, 131 barriers of F, Cl, N₂ and the oxide ion differed by 8% in r²SCAN, 4% in HSE06, 5% in DD-PBE0 and 14% in HISS (root mean squares, over their mean of 1.3 eV). These defects' prefactors weren't tested, and nor was the harmonic approximation.", "lab_check": "We know of no measured barrier or rate that is surely this defect's, so these values are unchecked.", "cell": {"atoms": "In72 O108", "side_Å": 13.44, "film's_density_g/cm³": 6.77}, "site": "cell 4, site 80, an O that was chosen beside its cell's widest void", "charges": [{"charge": "0", "start": {"it_is": "an N₂ molecule", "bonds": ["N–N at 1.102 Å"], "its_anions": [{"atom": "N", "its_metals_(and_how_many_O_each_has)": "none", "Bader_charge_e": 0.0}, {"atom": "N", "its_metals_(and_how_many_O_each_has)": "In at 2.53 Å (5 O), In at 2.64 Å (5 O)", "Bader_charge_e": -0.14}]}, "search": "24 relaxations at neighbouring places, 26 NEBs and 27 saddles, some of which may be the same", "hops": [{"hop": "N₂ moves to another place", "its_move_Å": 2.36, "saddles_on_the_way": 4, "film's_change": {"furthest_move": "N by 2.99 Å", "move_over_0.5_Å": "2 N, 12 O and 5 In", "bonds_broken": "11 In–O", "bonds_made": "12 In–O"}, "saddle": {"its_unstable_mode_moves_most": "N", "bonds": ["N–N at 1.099 Å"], "its_anions": [{"atom": "N", "its_metals_(and_how_many_O_each_has)": "none", "Bader_charge_e": -0.07}, {"atom": "N", "its_metals_(and_how_many_O_each_has)": "In at 2.54 Å (5 O)", "Bader_charge_e": -0.06}], "atoms_within_3.5_Å_of_the_moving_N_xyz": "N 0.00 0.00 0.00; N -0.39 -0.52 0.89; O 2.41 -0.07 -0.38; O -1.68 0.87 -1.59; In -0.92 2.47 -0.35; O 1.06 0.29 2.66; In -0.13 0.58 -2.82; O 0.76 2.22 -1.72; In 2.28 -1.08 1.48; O -2.06 -2.08 -0.20; O -2.52 1.42 0.89; In -2.92 -0.61 1.13; O 1.12 -2.84 0.97; In 2.79 1.94 -0.73"}, "end": {"it_is": "an N₂ molecule", "bonds": ["N–N at 1.100 Å"], "its_anions": [{"atom": "N", "its_metals_(and_how_many_O_each_has)": "none", "Bader_charge_e": -0.12}, {"atom": "N", "its_metals_(and_how_many_O_each_has)": "none", "Bader_charge_e": 0.0}]}, "end_over_the_start_eV": {"r²SCAN": 0.51, "HSE06": 0.13, "DD-PBE0": 0.15, "HISS": -0.2}, "barrier_eV": {"r²SCAN": 0.73, "HSE06": 0.45, "DD-PBE0": 0.46, "HISS": 0.2}, "barrier's_range_across_methods": {"eV": 0.53, "percent_of_their_mean": 116}, "notes": ["It has no rates, as the start or the saddle has another imaginary mode, or the saddle none.", "Much of the cell rearranges on the way, so its barrier and prefactor may depend strongly on the cell's size."]}], "barriers_of_the_other_hops_that_were_found,_in_r²SCAN_at_the_lower_cutoff_eV": [1.04], "notes": ["While its hops were searched, it settled 0.13 eV under the first search's lowest form, in r²SCAN, and they start from there.", "At the start, relaxing in HSE06 led to another structure, with a move of 0.9 Å, so that has no value."]}], "note_on_the_runs": "A run of rough relaxations has up to four, with the time of all and the steps of the longest.", "run_times": ["rough r²SCAN relaxations of a search, in our DFT code, 6 runs (182 atoms): 764 to 3,767 s each on 4 vCPUs (AMD EPYC, Intel Xeon).", "rough r²SCAN bands, with their saddles and descents, in our DFT code, 26 runs (182 atoms): 340 to 10,391 s each on 4 vCPUs (AMD EPYC, Intel Xeon).", "r²SCAN saddle search and single point, in our DFT code (182 atoms): 261 s on 8 vCPUs (AMD EPYC).", "single points in HSE06, DD-PBE0, HISS, with the search for lower states, in our DFT code (182 atoms): 48 s on one H100.", "HSE06 saddle search and single point, in our DFT code (182 atoms): 48 s on one H100.", "r²SCAN relaxation and single point, in our DFT code (182 atoms): 394 s on 8 vCPUs (Intel Xeon).", "single points in HSE06, DD-PBE0, HISS, with the search for lower states, in our DFT code (182 atoms): 891 s on 16 vCPUs (AMD EPYC).", "HSE06 relaxation and single point, in our DFT code (182 atoms): 724 s on 16 vCPUs (AMD EPYC).", "the whole cell's rough r²SCAN force constants, by finite differences, in our DFT code (182 atoms): 20,817 s on 4 vCPUs (AMD EPYC).", "the whole cell's rough r²SCAN force constants, by finite differences, in our DFT code (182 atoms): 304 s on one H100."]}